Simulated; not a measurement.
{"series": "Defects on a site of B in zinc-blende BN, at the charge -2", "what_changes": "the guest", "about": "These values are gathered from the members' own records, and the series may have further members that aren't given here. A pair of members is compared in the methods that have both. The methods disagree on it if two put it in opposite orders, each by more than any stated margin, and it's otherwise too close to tell if one is within that margin. Signs are counted likewise. A percentage is null where the mean size is within the margin. Agreement between methods doesn't show that they're right.", "quantities": [{"quantity": "the relaxation volume with the Fermi level tied to the valence band's edge, in Å³", "methods_and_checks": ["Plane-wave PAW DFT, from supercells' stresses, with each method on its own lattice. Against measurements, and as a share of their mean size, HSE06 missed the volumes of 12 dopants in Si, Ge, GaAs and diamond by 20% on average, the pressure shifts of 16 levels in Si, Ge, GaAs and InP by 19%, and the traceless dipoles of 6 defects in Si and diamond by 26%, with every clear sign right. Most of those levels' shifts are largely the band's own. No other host was checked, and so no oxide or nitride."], "members": [{"member": "Cu on a site of B", "HSE06": 10.2, "DD-r²SCAN": 10.2, "r²SCAN": 10.2}, {"member": "a vacancy of B", "HSE06": 2.6, "DD-r²SCAN": 2.6, "r²SCAN": 2.5}], "agreement": {"margin": 0.7, "all methods": {"on_each_member's_sign": {"agree": 2, "disagree": 0}, "on_each_pair's_order": {"agree": 1, "disagree": 0}}, "DD-r²SCAN against HSE06": {"on_each_member's_sign": {"agree": 2, "disagree": 0}, "on_each_pair's_order": {"agree": 1, "disagree": 0}, "mean_difference": 0.0, "mean_absolute_difference_as_percent_of_the_mean_size": 0.0, "mean_absolute_difference_in_changes_between_members_as_percent_of_their_mean_size": 0.0}, "r²SCAN against HSE06": {"on_each_member's_sign": {"agree": 2, "disagree": 0}, "on_each_pair's_order": {"agree": 1, "disagree": 0}, "mean_difference": -0.05, "mean_absolute_difference_as_percent_of_the_mean_size": 0.8, "mean_absolute_difference_in_changes_between_members_as_percent_of_their_mean_size": 1.3}}}]}